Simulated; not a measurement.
{"series": "Local modes of O on a site of As paired with another defect, in zinc-blende AlAs", "what_changes": "the partner, with the pair's charge", "about": "These values are gathered from the members' own records, and the series may have further members that aren't given here. A pair of members is compared in the methods that have both. The methods disagree on it if two put it in opposite orders, each by more than any stated margin, and it's otherwise too close to tell if one is within that margin. Signs are counted likewise. A percentage is null where the mean size is within the margin. Agreement between methods doesn't show that they're right.", "quantities": [{"quantity": "the harmonic wavenumber of the highest local vibrational mode of the defect's light atoms and their neighbours, in cm⁻¹", "methods_and_checks": ["Plane-wave PAW DFT in VASP, by finite displacements, in cells of 64 to 224 sites. Each method relaxes the defect itself, on one fixed lattice. A mode counts as local only outside the host's phonon bands, so a defect with none may still vibrate faster than one whose mode lies in a gap between them. Another method's value is for the mode that is highest in r²SCAN, though it may not be that method's own highest. It's r²SCAN's value times their ratio, which may be from a smaller cell or fewer k-points. A small v is a vacancy. For modes of heavier atoms, r²SCAN passed a check against 45 measured lines in semiconductors, with none in an oxide. It found no mode for one. Its harmonic values of the rest were 2.0% off on average and 9% at worst, and its changes between defects in one host were 8% off, with the right sign in 269 of the 270 that were over 3%. HSE06 was about 2% off, and PBEsol and RPBE 3 to 4% too low."], "members": [{"member": "O_As–v_Al(-2)", "note": "In r²SCAN it lies 15% above the host's phonon bands. The light atom with the largest share is O (74%), which is nearest to Al at 1.93 Å and Al at 1.93 Å.", "r²SCAN": 465.0, "HSE06": 464.0, "PBEsol": 460.0, "RPBE": 454.0}, {"member": "O_As–v_Al(0)", "note": "In r²SCAN it lies 17% above the host's phonon bands. The light atom with the largest share is O (75%), which is nearest to Al at 1.92 Å and Al at 1.92 Å. Its spin is undecided.", "r²SCAN": 474.0, "HSE06": 474.0, "PBEsol": 466.0, "RPBE": 464.0}, {"member": "O_As–O_As(+2)", "note": "In r²SCAN it lies 25% above the host's phonon bands. The light atom with the largest share is O (39%), which is nearest to Al at 1.90 Å and Al at 1.94 Å.", "r²SCAN": 504.0, "HSE06": 506.0, "PBEsol": 497.0, "RPBE": 488.0}, {"member": "O_As–Si_Al(+1)", "note": "In r²SCAN it lies 19% above the host's phonon bands. The light atom with the largest share is O (75%), which is nearest to Al at 1.92 Å and Al at 1.92 Å.", "r²SCAN": 479.0, "HSE06": 481.0, "PBEsol": 481.0, "RPBE": 475.0}, {"member": "O_As–Si_Al(0)", "note": "In r²SCAN it lies 24% above the host's phonon bands. The light atom with the largest share is O (74%), which is nearest to Al at 1.90 Å and Al at 1.90 Å.", "r²SCAN": 502.0, "HSE06": 498.0, "PBEsol": 499.0, "RPBE": 494.0}], "agreement": {"margin": 10.0, "all methods": {"on_each_member's_sign": {"agree": 5, "disagree": 0}, "on_each_pair's_order": {"agree": 7, "disagree": 0, "too_close_to_tell": 3}}, "HSE06 against r²SCAN": {"on_each_member's_sign": {"agree": 5, "disagree": 0}, "on_each_pair's_order": {"agree": 7, "disagree": 0, "too_close_to_tell": 3}, "mean_difference": -0.2, "mean_absolute_difference_as_percent_of_the_mean_size": 0.4, "mean_absolute_difference_in_changes_between_members_as_percent_of_their_mean_size": 14.2}, "PBEsol against r²SCAN": {"on_each_member's_sign": {"agree": 5, "disagree": 0}, "on_each_pair's_order": {"agree": 7, "disagree": 0, "too_close_to_tell": 3}, "mean_difference": -4.2, "mean_absolute_difference_as_percent_of_the_mean_size": 1.0, "mean_absolute_difference_in_changes_between_members_as_percent_of_their_mean_size": 22.6}, "RPBE against r²SCAN": {"on_each_member's_sign": {"agree": 5, "disagree": 0}, "on_each_pair's_order": {"agree": 7, "disagree": 0, "too_close_to_tell": 3}, "mean_difference": -9.8, "mean_absolute_difference_as_percent_of_the_mean_size": 2.0, "mean_absolute_difference_in_changes_between_members_as_percent_of_their_mean_size": 25.5}}}]}